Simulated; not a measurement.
{"property": "local vibrational modes of a defect", "host": "bixbyite In₂O₃", "formula": "In2O3", "defect": "Ga on a site of In paired with an interstitial O", "symbol": "Ga_In–O_i", "charge": "0", "space_group_of_the_host": "Ia-3", "series": ["Local modes of an interstitial O paired with another defect, in bixbyite In₂O₃", "Local modes of Ga_In–O_i in bixbyite In₂O₃, by charge", "Local modes of Ga_In–O_i(0) across hosts"], "method": "Every value is calculated by DFT, and not measured, in the plane-wave PAW program VASP 6.6.1, and is in the meta-GGA r²SCAN unless it's under another method's name. The cell has 80 sites, on the lattice of r²SCAN in our DFT code, with one mean-value k-point, a cutoff of 500 eV and the PAW files Ga_d_GW, In_d and O_GW_new. Each run began with a rough one in PBEsol. The form and spin that it starts from were the lowest at this charge in HSE06, in a search of many sites, shapes and spins in our DFT code, on an earlier build, in which this charge is stable for some Fermi levels. That leaves out states whose carrier spreads into the host's bands. Such a search misses a lower form in about 4% of cases. r²SCAN relaxed that start, and moved the light atom (O#1) by ±0.02 Å along three axes. The other force constants began as the perfect supercell's in r²SCAN, with guessed springs for new bonds. Those that a local mode needs were then calculated, by further moves along it, until at least 95% of it lay along calculated moves. That analysis is by our own code. To compare methods, the screened hybrid HSE06 and the GGAs PBEsol and RPBE were each set to relax the defect in that cell, and to move it there along the highest of those modes, up to three (only the highest of a degenerate set), allowing for a small change in their shape. All keep that one lattice. Each method's own would change its values. There is no dispersion term, spin–orbit coupling, temperature or zero-point expansion of the lattice.", "lab_check": "For modes of heavier atoms, r²SCAN passed a check against 45 measured lines in semiconductors, with none in an oxide. It found no mode for one. Its harmonic values of the rest were 2.0% off on average and 9% at worst, and its changes between defects in one host were 8% off, with the right sign in 269 of the 270 that were over 3%. HSE06 was about 2% off, and PBEsol and RPBE 3 to 4% too low. Over both H and heavier atoms, 45 isotope shifts were 4.6% off. Most of the measured lines were read in abstracts, reviews and tables, and no mode in a gap of the host's bands was among them.", "known_error": "In 95 defects in oxides, nitrides and other crystals with wide gaps, a cell of about twice this size changed local modes by 0.5% on average and 2.6% at most, but for one that relaxed otherwise. A 2×2×2 k-mesh changed those of about 120 defects by 0.2% on average and 3% at most. Harder PAW files at 950 eV changed 115 defects' modes by 0.5% on average and 7% at most. Moving every atom changed three defects' by at most 0.2%. A mode near a band's edge can count as local in one cell and not in another, and one can be missed if it's weakly localised, above all in a gap, or if it lies mostly on a displaced neighbour. Under 1,000 cm⁻¹ HSE06's values, which come from its forces, are now and then rough. ", "definitions": "A local mode here lies outside the perfect crystal's phonon bands (over 1% above their top, or in a gap and 2.5% clear of them), and has at least 30% of its kinetic energy on the light atoms and their neighbours. The defect's other atoms may have modes of their own, which are given apart, and only where they were calculated and lie over 2% above the bands. The point group is that of the atoms within about 3 Å of the defect, to 0.05 Å. Modes that it makes degenerate are given as one, at their mean, since the cell's shape and its k-points can split them, and can lower the point group too. Wavenumbers are harmonic unless they're called anharmonic, and are for each element's commonest isotope. Whether a mode shows in infrared absorption or Raman scattering isn't calculated. A light atom's force constants and own wavenumbers are with every other atom held, along its three principal axes, and aren't lines of a spectrum. Its quartiles are those of the wavenumbers among which its kinetic energy along that axis is shared once all atoms move. Inside the host's bands these are rough, since they rest mostly on the perfect crystal's force constants, and are no sharp lines. A small v is a vacancy.", "notes": ["The perfect host's force constants were calculated with the PAW file In_d_GW in place of In_d."], "structure_in_r²SCAN": {"shape": "One O lies between the sites, with 1 O at 1.49 Å, 1 Ga at 1.92 Å and 1 In at 2.26 Å. One Ga lies on a 6-fold site of In, with 6 O at 1.92 to 2.21 Å. Those two atoms are 1.92 Å apart.", "point_group": "C1", "atoms_Å": {"O#1": "0.000 0.000 0.000", "O#2": "-0.771 1.249 -0.241", "Ga#3": "1.288 0.101 1.419", "In#4": "-1.444 -0.210 -1.729"}, "largest_force_left_eV/Å": 0.005}, "electrons_in_r²SCAN": {"net_spin_μB": 0, "least_gap_within_one_spin_at_the_k_point_eV": 2.16, "energies_of_other_net_spins_above_it_unrelaxed_eV": {"2 μB": 2.46}}, "top_of_the_host's_phonon_bands_in_r²SCAN": "628 cm⁻¹, from the force constants of a perfect cell of 160 sites. Those lack the long-range field of the longest longitudinal optical waves, which may lie higher, or in a gap. Without that field a gap among the optical bands can also close, and a mode in it then isn't listed.", "local_modes": [{"r²SCAN_wavenumber_cm⁻¹": 913, "degeneracy": 1, "lies": "45% above the host's phonon bands", "motion": "It mainly stretches O#2–O#1.", "shares_of_its_kinetic_energy": {"O#1": 0.51, "O#2": 0.48}, "moves_for_a_longest_of_1": {"O#1": "0.59 -0.73 0.34", "O#2": "-0.42 0.88 -0.01"}, "changes_of_bonds_with_those_moves": {"O#1–O#2": 1.94, "O#1–Ga#3": -0.64, "O#1–In#4": 0.58}, "direction_of_O#1's_move": "16° from a ⟨111⟩ direction", "isotopes_in_r²SCAN": [{"change": "¹⁸O in place of ¹⁶O at O#1", "wavenumber_cm⁻¹": 887, "shift_cm⁻¹": -25.9}, {"change": "¹⁸O in place of ¹⁶O at O#2", "wavenumber_cm⁻¹": 888, "shift_cm⁻¹": -24.7}], "by_method_cm⁻¹": {"r²SCAN": 913, "HSE06": 1003, "PBEsol": 906, "RPBE": 880, "r²SCAN on a shifted 2×2×2 k-mesh": 916}, "methods'_range_as_%_of_their_mean": 13.3}], "light_atoms_in_r²SCAN": [{"atom": "O#1", "neighbours_Å": {"O#2": 1.487, "Ga#3": 1.919, "In#4": 2.262}, "principal_axes": [{"axis": "-0.65 0.61 -0.45", "force_constant_eV/Å²": 28.2, "own_wavenumber_cm⁻¹": 693, "quartiles_cm⁻¹": [260, 610, 910]}, {"axis": "0.35 0.76 0.54", "force_constant_eV/Å²": 14.4, "own_wavenumber_cm⁻¹": 495, "quartiles_cm⁻¹": [330, 530, 580]}, {"axis": "0.67 0.20 -0.71", "force_constant_eV/Å²": 2.84, "own_wavenumber_cm⁻¹": 220, "quartiles_cm⁻¹": [170, 190, 190]}]}], "bonds_by_method_Å": {"O#1–O#2": {"r²SCAN": 1.487, "HSE06": 1.452, "PBEsol": 1.477, "RPBE": 1.498, "r²SCAN on a shifted 2×2×2 k-mesh": 1.487}}, "host_crystal": {"primitive_cell_Å": ["5.0785 5.0785 5.0785", "5.0785 -5.0785 -5.0785", "-5.0785 5.0785 -5.0785"], "supercell_matrices": {"80 sites": [[1, 0, 1], [0, 1, 1], [-1, -1, 0]]}}, "run_times": ["r²SCAN relaxation, force constants and local modes, in VASP, in the small cell (81 atoms): 3,121 s on 16 vCPUs (AMD EPYC).", "HSE06 relaxation and displacements, in VASP, in the small cell (81 atoms): 2,170 s on 32 vCPUs (Intel Xeon).", "PBEsol relaxation and displacements, in VASP, in the small cell (81 atoms): 349 s on 16 vCPUs (AMD EPYC).", "RPBE relaxation and displacements, in VASP, in the small cell (81 atoms): 421 s on 16 vCPUs (AMD EPYC).", "r²SCAN relaxation and displacements, in VASP, in the small cell, on a 2×2×2 k-mesh (81 atoms): 830 s on 32 vCPUs (AMD EPYC).", "r²SCAN single point at another spin, in VASP, in the small cell (81 atoms): 353 s on 16 vCPUs (Intel Xeon)."]}